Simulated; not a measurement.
{"formula": "LaAg2O4", "space_group": "I4_1/a", "property": "effective masses", "method": {"name": "r²SCAN without spin–orbit coupling or phonons, as the bare bands' conductivity masses, averaged over each edge's carriers at 300 K", "program": "The DFT code and BoltzTraP2 26.3.1", "known_error": "We have no test on magnets or on bands as narrow as its holes', whose masses depend strongly on the functional, and whose real carriers often hop as small polarons."}, "notes": ["A carrier's mass is the harmonic mean over directions.", "The distance to the next band is the least at one k-point, among the states within 0.1 eV of the edge.", "The masses are averaged over magnetic domains.", "The moments are held in their order, which a real crystal may have lost at 300 K. Another order, even of nearly the same energy, can halve or double a heavy mass.", "Coordinates of k are in the reciprocal axes of the conventional cell.", "The remaining notes are on the crystal's structure and ground state.", "r²SCAN can choose the wrong magnetic order, or give one to a crystal that really has none."], "caution": "Some of these results are doubtful; see the notes after them.", "structure": {"origin_choice": 2, "cell": {"a": 6.103, "c": 10.373}, "sites": [["La", "4a", 0, 0.25, 0.125], ["Ag", "8d", 0, 0, 0.5], ["O", "16f", 0.1484, 0.0495, 0.3217]], "relaxed_in": "r²SCAN", "starting_structure": "a guess, made by putting other elements into a known structure and scaling its cell"}, "values": {"electron_mass_mₑ": 3.0, "electron_masses_by_direction_mₑ": {"in the ab plane": 3.4, "along c": 2.4}, "electron_density_of_states_mass_mₑ": 3.8, "effective_density_of_conduction_states_at_300_K_per_cm3": 1.8e+20, "conduction_bottom_at": "zone-boundary point k = (0, 0, 1)", "distance_to_the_next_conduction_band_of_its_spin_eV": 0.12, "hole_mass_mₑ": 13, "hole_masses_by_direction_mₑ": {"in the ab plane": 14, "along c": 11}, "hole_density_of_states_mass_mₑ": 14, "effective_density_of_valence_states_at_300_K_per_cm3": 1.3e+21, "valence_top_at": "near k = (0.08, 0.32, 0.59)", "distance_to_the_next_valence_band_of_its_spin_eV": 0.98}, "ground_state": {"method": "r²SCAN", "program": "dft", "energy_above_hull_meV_per_atom": 0, "magnetic_order": "antiferromagnetic"}, "notes_on_the_results": {"notes": ["The valence band comes within 0.02 eV of its top at a point near k = (0.1, 0.33, 0.58) too.", "The gap of these bands, 0.52 eV, is well under HSE06's, 1.61, so their edges may be other states than the real ones, or have other shapes.", "The remaining notes are on the crystal's structure and ground state.", "In its magnetic order, a distortion strains the crystal by up to 2.1% and shifts atoms by up to 0.07 Å, which is averaged out in the structure that is given.", "Without a U, the gap in r²SCAN of a compound with moments on an open d shell can be several times too narrow."]}, "run_times": {"this_property": ["r²SCAN single point with band energies, 6 runs (14 atoms, 192 k-points, spin-polarised): from 27 s (bands at 1 k-point) to 58 s (bands at 320 k-points) on 16 vCPUs, summing to 3.8 min.", "BoltzTraP2, band interpolation and Boltzmann transport (14 atoms, 8 bands, 676 irreducible k-points): 11 s on 4 vCPUs (AMD EPYC).", "Together these used 62 vCPU-minutes."]}}